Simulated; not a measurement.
{"formula": "Ba20Al5Ru7O44", "space_group": "Pm", "property": "Bader charges", "method": {"name": "r²SCAN, with Bader's analysis of the density", "program": "our DFT code", "known_error": "In our tests on over 100 crystals, our DFT code's and VASP's mean charges of an element differed by 0.01 e in the median, and by about 0.3 e at most, in perchlorates, where our DFT code's match a calculation with all the electrons."}, "notes": ["Sites are numbered by element in the order of the structure's list, and are given only where an element's atoms differ by 0.05 e or more.", "A Bader charge is not an oxidation state: in a salt it's usually smaller, and in an alloy it also counts how the atoms share the space.", "Our own script averages the atoms' charges, and gives any maximum of the density on a bond between two like atoms of a non-metal or metalloid to those atoms.", "Electrons between the atoms, as in an electride, count as an atom's unless the density has a maximum there.", "The remaining notes are on the crystal's structure and ground state.", "Without a U, r²SCAN can turn an insulating oxide or halide with moments into a metal.", "r²SCAN can give a metal moments that are too large, or that the real one lacks, and can choose the wrong order."], "caution": "The crystal's structure or ground state is in some doubt; see the notes after the results.", "structure": {"cell": {"a": 11.095, "b": 5.768, "c": 18.744, "beta": 90}, "sites": [["Ba", "1a", 0, 0, 0], ["Ba", "1a", 0.0681, 0, 0.7347], ["Ba", "1a", 0.1563, 0, 0.2023], ["Ba", "1a", 0.2321, 0, 0.5384], ["Ba", "1a", 0.3593, 0, 0.0354], ["Ba", "1a", 0.4504, 0, 0.7014], ["Ba", "1a", 0.5214, 0, 0.244], ["Ba", "1a", 0.5998, 0, 0.5031], ["Ba", "1a", 0.6779, 0, 0.9188], ["Ba", "1a", 0.9248, 0, 0.432], ["Ba", "1b", 0.0125, 0.5, 0.6055], ["Ba", "1b", 0.0978, 0.5, 0.3504], ["Ba", "1b", 0.1752, 0.5, 0.9242], ["Ba", "1b", 0.4239, 0.5, 0.4267], ["Ba", "1b", 0.5032, 0.5, 0.847], ["Ba", "1b", 0.5796, 0.5, 0.1067], ["Ba", "1b", 0.6614, 0.5, 0.6485], ["Ba", "1b", 0.7429, 0.5, 0.3158], ["Ba", "1b", 0.8564, 0.5, 0.81], ["Ba", "1b", 0.9427, 0.5, 0.1477], ["Al", "1a", 0.2894, 0, 0.3642], ["Al", "1a", 0.3095, 0, 0.8626], ["Al", "1a", 0.8466, 0, 0.6048], ["Al", "1b", 0.7882, 0.5, 0.4894], ["Al", "1b", 0.8104, 0.5, 0.9855], ["Ru", "1a", 0.7524, 0, 0.1097], ["Ru", "1a", 0.7565, 0, 0.739], ["Ru", "1a", 0.8438, 0, 0.2436], ["Ru", "1b", 0.2523, 0.5, 0.7404], ["Ru", "1b", 0.2567, 0.5, 0.1067], ["Ru", "1b", 0.3432, 0.5, 0.606], ["Ru", "1b", 0.347, 0.5, 0.2403], ["O", "1a", 0.0071, 0, 0.5817], ["O", "1a", 0.1472, 0, 0.4035], ["O", "1a", 0.194, 0, 0.925], ["O", "1a", 0.4092, 0, 0.4233], ["O", "1a", 0.4519, 0, 0.9023], ["O", "1a", 0.5901, 0, 0.0828], ["O", "1a", 0.6755, 0, 0.6436], ["O", "1a", 0.7415, 0, 0.3254], ["O", "1a", 0.8603, 0, 0.8228], ["O", "1a", 0.9259, 0, 0.145], ["O", "1b", 0.0908, 0.5, 0.7685], ["O", "1b", 0.1739, 0.5, 0.2044], ["O", "1b", 0.2387, 0.5, 0.5249], ["O", "1b", 0.3597, 0.5, 0.0248], ["O", "1b", 0.425, 0.5, 0.7039], ["O", "1b", 0.5091, 0.5, 0.2684], ["O", "1b", 0.6473, 0.5, 0.447], ["O", "1b", 0.6923, 0.5, 0.9251], ["O", "1b", 0.9063, 0.5, 0.4275], ["O", "1b", 0.9531, 0.5, 0.9465], ["O", "2c", 0.1546, 0.263, 0.0743], ["O", "2c", 0.2314, 0.2735, 0.6617], ["O", "2c", 0.2969, 0.2521, 0.8101], ["O", "2c", 0.3015, 0.25, 0.3106], ["O", "2c", 0.3693, 0.27, 0.1603], ["O", "2c", 0.4433, 0.263, 0.5733], ["O", "2c", 0.6521, 0.2361, 0.7748], ["O", "2c", 0.7309, 0.2298, 0.1899], ["O", "2c", 0.7971, 0.25, 0.0389], ["O", "2c", 0.8022, 0.247, 0.542], ["O", "2c", 0.8647, 0.2248, 0.6869], ["O", "2c", 0.9462, 0.238, 0.2748]], "relaxed_in": "r²SCAN", "starting_structure": "a guess, made by putting other elements into another crystal's structure, and relaxing or resizing it with learned potentials"}, "values": {"mean_charges_e": {"Ba": 1.59, "Al": 2.55, "Ru": 1.95, "O": -1.32}, "charges_of_unlike_sites_e": {"Ru1": 1.86, "Ru2": 2.01, "Ru3": 1.98, "Ru4": 1.96, "Ru5": 1.98, "Ru6": 1.99, "Ru7": 1.86, "O1": -1.56, "O2": -1.59, "O3": -1.6, "O4": -1.6, "O5": -1.59, "O6": -1.14, "O7": -1.34, "O8": -1.16, "O9": -1.21, "O10": -1.19, "O11": -1.12, "O12": -1.18, "O13": -1.16, "O14": -1.17, "O15": -1.17, "O16": -1.14, "O17": -1.59, "O18": -1.6, "O19": -1.6, "O20": -1.59, "O21": -1.13, "O22": -1.15, "O23": -1.44, "O24": -1.45, "O25": -1.17, "O26": -1.11, "O27": -1.18, "O28": -1.17, "O29": -1.46, "O30": -1.66, "O31": -1.36, "O32": -1.12}, "mean_basin_volumes_Å3": {"Ba": 23.5, "Al": 3.4, "Ru": 9.9, "O": 14.6}}, "ground_state": {"method": "r²SCAN", "program": "our DFT code", "energy_above_hull_meV_per_atom": 0, "magnetic_order": "ferrimagnetic", "kind_of_order_is_decided_in_this_method": false}, "notes_on_the_results": {"notes": ["The remaining notes are on the crystal's structure and ground state.", "The magnetic order is undecided, since the lowest states are too close to rank with confidence.", "The ground state's Fermi level lies about 0.3 eV above a gap of about 0.4 eV, with 2 electrons between them for every 76 atoms.", "The ground state leaves out spin–orbit coupling, which is strong on Ru, and can change or remove the moments, and with them the order and any gap."]}, "run_times": {"this_property": ["Our DFT code, r²SCAN single point with Bader charges (76 atoms, 72 k-points, spin-polarised): 19 min on 16 vCPUs (AMD EPYC)."]}}